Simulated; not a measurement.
{"series": "Paramagnetic pairs with Mg on a site of Si in 4H-SiC, at the charge +1", "what_changes": "its partner (a small v is a vacancy)", "about": "These values are gathered from the members' own records, and the series may have further members that aren't given here. A pair of members is compared in the methods that have both. The methods disagree on it if two put it in opposite orders, each by more than any stated margin, and it's otherwise too close to tell if one is within that margin. Signs are counted likewise. A percentage is null where the mean size is within the margin. Agreement between methods doesn't show that they're right.", "quantities": [{"quantity": "the principal hyperfine coupling of ¹³C, for the shell and along the axis where it's largest in HSE06, in MHz", "methods_and_checks": ["These are calculated by DFT in VASP, in HSE06, a dielectric-dependent PBE0, r²SCAN and PBEsol, all at HSE06's static structure, with no spin–orbit coupling. Even in the hybrids, a small isotropic part can be off by tens of per cent or more for that reason, as each record's tests on radicals show. Each cell has one k-point. For the same spin density a coupling goes as 1/S. Against measured couplings, HSE06's median error in size was 7% for nuclei other than transition-metal guests' own, which passed our check, and 39% for those, which missed it: d³ and d⁵ ions were too small, and the d⁷ and d⁸ ions of Co, Ni and Cu too large."], "members": [{"member": "As_Si, S = 1", "note": "on the hexagonal site of Si and the quasi-cubic site of Si", "HSE06": 68.9, "DD-PBE0": 61.0, "r²SCAN": 79.2}, {"member": "B_Si, S = 1", "note": "on the quasi-cubic site of Si and the quasi-cubic site of Si", "HSE06": 67.0, "DD-PBE0": 59.9, "r²SCAN": 76.9, "PBEsol": 43.9}, {"member": "C_Si, S = 3/2", "note": "on the hexagonal site of Si and the quasi-cubic site of Si; another state is close", "HSE06": 76.1, "DD-PBE0": 72.3, "r²SCAN": 94.5, "PBEsol": 62.6}, {"member": "C_i, S = 1/2", "note": "on the quasi-cubic site of Si", "HSE06": 300.0, "DD-PBE0": 277.0, "r²SCAN": 344.0, "PBEsol": 227.0}, {"member": "F_i, S = 1", "note": "on the quasi-cubic site of Si; another state is close", "HSE06": 78.6, "DD-PBE0": 70.6, "r²SCAN": 95.7, "PBEsol": 55.6}, {"member": "H_i, S = 1", "note": "on the quasi-cubic site of Si. In PBEsol this coupling differs between the one k-point and a mesh by 13% of the larger.", "HSE06": 59.7, "DD-PBE0": 52.3, "r²SCAN": 63.9, "PBEsol": 36.6}, {"member": "Mg_Si, S = 5/2", "note": "on the hexagonal site of Si and the quasi-cubic site of Si; another state is close", "HSE06": 28.1, "DD-PBE0": 26.1, "PBEsol": 22.7}, {"member": "N_C, S = 1", "note": "on the hexagonal site of C and the quasi-cubic site of Si. In PBEsol this coupling differs between the one k-point and a mesh by 11% of the larger.", "HSE06": 60.9, "DD-PBE0": 53.7, "r²SCAN": 66.8, "PBEsol": 38.2}, {"member": "O_C, S = 1/2", "note": "on the hexagonal site of C and the quasi-cubic site of Si", "HSE06": 140.0, "DD-PBE0": 122.0, "r²SCAN": 155.0, "PBEsol": 84.2}, {"member": "O_i, S = 1/2", "note": "on the quasi-cubic site of Si", "HSE06": 153.0, "DD-PBE0": 133.0, "r²SCAN": 174.0, "PBEsol": 92.7}, {"member": "P_C, S = 1", "note": "on the quasi-cubic site of C and the quasi-cubic site of Si; another state is close", "HSE06": 79.0, "DD-PBE0": 71.0, "r²SCAN": 95.1, "PBEsol": 51.6}, {"member": "P_Si, S = 1", "note": "on the quasi-cubic site of Si and the quasi-cubic site of Si", "HSE06": 71.1, "DD-PBE0": 63.5, "r²SCAN": 83.5, "PBEsol": 47.3}, {"member": "S_C, S = 1/2", "note": "on the quasi-cubic site of C and the quasi-cubic site of Si; averaged over more symmetry than its spin has in this cell", "HSE06": 132.0, "DD-PBE0": 112.0, "r²SCAN": 141.0, "PBEsol": 81.2}, {"member": "Sc_Si, S = 2", "note": "on the hexagonal site of Si and the quasi-cubic site of Si; another state is close", "HSE06": 43.0, "DD-PBE0": 38.9, "r²SCAN": 51.6, "PBEsol": 28.8}, {"member": "Si_C, S = 1/2", "note": "on the hexagonal site of Si and the quasi-cubic site of C; never the lowest charge", "HSE06": 52.6, "DD-PBE0": 50.3, "r²SCAN": 56.8, "PBEsol": 44.9}, {"member": "V_Si, S = 1", "note": "on the hexagonal site of Si and the quasi-cubic site of Si", "HSE06": 62.2, "DD-PBE0": 55.0, "r²SCAN": 69.9, "PBEsol": 40.8}, {"member": "v_C, S = 1/2", "note": "on the hexagonal site of Si and the quasi-cubic site of C", "HSE06": 148.0, "DD-PBE0": 131.0, "r²SCAN": 174.0, "PBEsol": 92.5}, {"member": "v_Si, S = 3/2", "note": "on the quasi-cubic site of Si and the quasi-cubic site of Si; another state is close", "HSE06": 77.9, "DD-PBE0": 74.6, "r²SCAN": 95.7, "PBEsol": 66.2}]}, {"quantity": "the principal hyperfine coupling of ²⁹Si, for the shell and along the axis where it's largest in HSE06, in MHz", "methods_and_checks": ["These are calculated by DFT in VASP, in HSE06, a dielectric-dependent PBE0, r²SCAN and PBEsol, all at HSE06's static structure, with no spin–orbit coupling. Even in the hybrids, a small isotropic part can be off by tens of per cent or more for that reason, as each record's tests on radicals show. Each cell has one k-point. For the same spin density a coupling goes as 1/S. Against measured couplings, HSE06's median error in size was 7% for nuclei other than transition-metal guests' own, which passed our check, and 39% for those, which missed it: d³ and d⁵ ions were too small, and the d⁷ and d⁸ ions of Co, Ni and Cu too large."], "members": [{"member": "As_Si, S = 1", "note": "on the hexagonal site of Si and the quasi-cubic site of Si", "HSE06": 15.2, "DD-PBE0": 13.4, "r²SCAN": 14.2, "PBEsol": 8.73}, {"member": "B_Si, S = 1", "note": "on the quasi-cubic site of Si and the quasi-cubic site of Si", "HSE06": 14.7, "DD-PBE0": 13.1, "r²SCAN": 13.9, "PBEsol": 9.46}, {"member": "C_Si, S = 3/2", "note": "on the hexagonal site of Si and the quasi-cubic site of Si; another state is close", "HSE06": 18.4, "DD-PBE0": 16.6, "r²SCAN": 18.0, "PBEsol": 12.4}, {"member": "C_i, S = 1/2", "note": "on the quasi-cubic site of Si", "HSE06": -67.8, "DD-PBE0": -66.2, "r²SCAN": -68.3, "PBEsol": -62.1}, {"member": "F_i, S = 1", "note": "on the quasi-cubic site of Si; another state is close", "HSE06": 14.8, "DD-PBE0": 12.9, "r²SCAN": 13.6, "PBEsol": 9.24}, {"member": "H_i, S = 1", "note": "on the quasi-cubic site of Si", "HSE06": 13.9, "DD-PBE0": 12.3, "r²SCAN": 12.9, "PBEsol": 8.49}, {"member": "Mg_Si, S = 5/2", "note": "on the hexagonal site of Si and the quasi-cubic site of Si; another state is close", "HSE06": 11.1, "DD-PBE0": 9.63, "r²SCAN": 9.87, "PBEsol": 6.69}, {"member": "N_C, S = 1", "note": "on the hexagonal site of C and the quasi-cubic site of Si", "HSE06": 14.1, "DD-PBE0": 12.5, "r²SCAN": 13.2, "PBEsol": 8.74}, {"member": "O_C, S = 1/2", "note": "on the hexagonal site of C and the quasi-cubic site of Si", "HSE06": 30.5, "DD-PBE0": 26.0, "r²SCAN": 26.8, "PBEsol": 16.1}, {"member": "O_i, S = 1/2", "note": "on the quasi-cubic site of Si", "HSE06": 31.3, "DD-PBE0": 26.8, "r²SCAN": 28.0, "PBEsol": 17.2}, {"member": "P_C, S = 1", "note": "on the quasi-cubic site of C and the quasi-cubic site of Si; another state is close. In PBEsol this coupling differs between the one k-point and a mesh by 13% of the larger.", "HSE06": 16.6, "DD-PBE0": 14.8, "r²SCAN": 15.3, "PBEsol": 10.4}, {"member": "P_Si, S = 1", "note": "on the quasi-cubic site of Si and the quasi-cubic site of Si. In PBEsol this coupling differs between the one k-point and a mesh by 11% of the larger.", "HSE06": 16.9, "DD-PBE0": 15.0, "r²SCAN": 15.6, "PBEsol": 10.5}, {"member": "S_C, S = 1/2", "note": "on the quasi-cubic site of C and the quasi-cubic site of Si; averaged over more symmetry than its spin has in this cell", "HSE06": 30.0, "DD-PBE0": 25.0, "r²SCAN": 26.1, "PBEsol": 16.3}, {"member": "Sc_Si, S = 2", "note": "on the hexagonal site of Si and the quasi-cubic site of Si; another state is close. In PBEsol this coupling differs between the one k-point and a mesh by 28% of the larger.", "HSE06": 8.57, "DD-PBE0": 7.65, "r²SCAN": 7.82, "PBEsol": 5.49}, {"member": "Si_C, S = 1/2", "note": "on the hexagonal site of Si and the quasi-cubic site of C; never the lowest charge", "HSE06": -153.0, "DD-PBE0": -145.0, "r²SCAN": -158.0, "PBEsol": -132.0}, {"member": "V_Si, S = 1", "note": "on the hexagonal site of Si and the quasi-cubic site of Si", "HSE06": 14.6, "DD-PBE0": 12.9, "r²SCAN": 13.6, "PBEsol": 9.21}, {"member": "v_C, S = 1/2", "note": "on the hexagonal site of Si and the quasi-cubic site of C", "HSE06": 29.2, "DD-PBE0": 25.4, "r²SCAN": 26.2, "PBEsol": 16.1}, {"member": "v_Si, S = 3/2", "note": "on the quasi-cubic site of Si and the quasi-cubic site of Si; another state is close", "HSE06": 19.7, "DD-PBE0": 17.3, "r²SCAN": 18.7, "PBEsol": 12.7}], "agreement": {"margin": 1.0, "all methods": {"on_each_member's_sign": {"agree": 18, "disagree": 0}, "on_each_pair's_order": {"agree": 130, "disagree": 0, "too_close_to_tell": 23}}, "DD-PBE0 against HSE06": {"on_each_member's_sign": {"agree": 18, "disagree": 0}, "on_each_pair's_order": {"agree": 133, "disagree": 0, "too_close_to_tell": 20}, "mean_difference": -1.59, "mean_absolute_difference_as_percent_of_the_mean_size": 9.2, "mean_absolute_difference_in_changes_between_members_as_percent_of_their_mean_size": 7.6}, "r²SCAN against HSE06": {"on_each_member's_sign": {"agree": 18, "disagree": 0}, "on_each_pair's_order": {"agree": 133, "disagree": 0, "too_close_to_tell": 20}, "mean_difference": -1.74, "mean_absolute_difference_as_percent_of_the_mean_size": 6.0, "mean_absolute_difference_in_changes_between_members_as_percent_of_their_mean_size": 4.2}, "PBEsol against HSE06": {"on_each_member's_sign": {"agree": 18, "disagree": 0}, "on_each_pair's_order": {"agree": 130, "disagree": 0, "too_close_to_tell": 23}, "mean_difference": -5.28, "mean_absolute_difference_as_percent_of_the_mean_size": 28.5, "mean_absolute_difference_in_changes_between_members_as_percent_of_their_mean_size": 22.4}}}]}